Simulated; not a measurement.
{"material": "amorphous Si₉₅Ti₅ oxynitride with 23% N", "family": "silicate, aluminate and oxynitride glasses", "design": {"Al": 0, "Mg": 0, "Sr": 0, "La": 0, "Y": 0, "Sc": 0, "Ta": 0, "Ti": 5, "nitrogen": 23}, "nominal_atomic_percent": {"Si": 34.01, "Ti": 1.79, "O": 49.44, "N": 14.77}, "method": "One small cell of this glass, which a learned potential quenched from the melt. r²SCAN in the DFT code relaxed the atoms without spin, in a cell whose volume the potential had set, and HSE06 was run on the result. A gap lies between a cell's highest filled and lowest empty levels at Γ, so tail and defect states count. The formation energy is from the elements' crystals and O₂ and N₂ molecules, with no correction. The quench is many orders of magnitude faster than any real melt's, and the glass has no hydrogen or pores, so a deposited film may be denser or lighter. This composition may crystallise, unmix or lose nitrogen when it is really melted.", "check_against_measurements": "None of these values has been checked against measurements.", "atoms_in_the_cell": {"N": 12, "O": 40, "Si": 27, "Ti": 2}, "shows_crystalline_order": false, "formation_energy_ev_per_atom": -2.413, "r2scan_gap_ev": 2.439, "hse06_gap_ev": 3.512, "relaxation": {"converged": true, "steps": 5, "energy_change_ev": -0.088, "largest_force_left_ev_per_angstrom": 0.043}, "structure_from_the_learned_potential": {"cubic_cell_side_angstrom": 10.303, "positions_angstrom": {"N": [[7.293, 7.066, 6.658], [1.448, 5.708, 2.455], [2.151, 6.276, 7.477], [9.089, 8.532, 4.604], [3.634, 5.659, 0.957], [8.595, 2.823, 8.731], [7.306, 2.313, 0.998], [6.927, 3.052, 3.605], [1.078, 2.08, 2.833], [0.129, 9.698, 2.295], [8.519, 0.237, 9.592], [9.848, 6.428, 7.588]], "O": [[10.134, 2.283, 0.227], [1.072, 8.748, 6.129], [6.526, 9.925, 7.891], [0.503, 9.277, 9.643], [10.046, 5.872, 4.658], [6.025, 3.048, 8.263], [6.228, 5.257, 1.892], [8.673, 1.162, 3.103], [1.887, 0.608, 0.745], [4.656, 6.247, 6.032], [7.919, 7.918, 9.101], [2.862, 1.861, 4.938], [5.723, 8.872, 5.653], [9.38, 9.755, 7.187], [2.245, 6.866, 4.776], [0.756, 4.056, 8.429], [1.087, 6.076, 10.033], [4.317, 5.045, 8.422], [2.063, 8.097, 1.067], [3.574, 3.142, 2.501], [4.465, 0.619, 6.568], [5.074, 3.032, 5.575], [0.506, 1.313, 8.296], [6.202, 9.442, 0.169], [3.451, 2.727, 7.605], [7.565, 3.637, 6.274], [8.959, 4.642, 2.526], [7.306, 5.818, 4.096], [1.988, 3.384, 0.574], [6.157, 0.34, 2.571], [4.157, 5.945, 3.433], [4.374, 3.175, 10.194], [6.85, 1.108, 5.62], [0.104, 0.563, 4.877], [7.556, 5.259, 8.533], [9.607, 7.115, 2.307], [5.319, 7.858, 2.019], [7.777, 8.743, 2.179], [2.241, 4.231, 4.425], [4.74, 7.624, 7.914]], "Si": [[5.943, 10.298, 6.432], [2.599, 5.682, 3.772], [2.046, 6.443, 0.993], [7.332, 4.618, 2.947], [3.482, 3.896, 1.022], [0.864, 5.706, 8.466], [3.85, 6.269, 7.503], [3.903, 2.072, 6.173], [4.918, 6.253, 2.029], [10.017, 9.525, 5.691], [9.22, 8.585, 2.857], [1.252, 2.069, 1.124], [10.111, 5.732, 2.97], [7.218, 1.672, 2.511], [10.239, 0.852, 3.286], [8.203, 6.687, 8.054], [6.635, 2.72, 5.256], [7.444, 3.752, 7.92], [8.292, 1.851, 10.135], [5.646, 7.483, 6.512], [9.934, 10.248, 8.645], [7.259, 9.42, 9.25], [4.513, 3.474, 8.615], [1.138, 9.44, 0.867], [10.269, 2.743, 8.835], [2.447, 2.798, 3.677], [6.286, 9.189, 1.777]], "Ti": [[8.374, 6.771, 5.159], [1.014, 6.953, 6.094]]}}, "structure_relaxed_by_dft": {"cubic_cell_side_angstrom": 10.303, "positions_angstrom": {"N": [[7.317, 7.067, 6.657], [1.439, 5.689, 2.442], [2.17, 6.267, 7.463], [9.074, 8.523, 4.608], [3.629, 5.662, 0.931], [8.603, 2.845, 8.748], [7.302, 2.309, 1.009], [6.928, 3.04, 3.618], [1.064, 2.087, 2.836], [0.114, 9.705, 2.282], [8.514, 0.246, 9.574], [9.856, 6.45, 7.575]], "O": [[10.132, 2.277, 0.223], [1.075, 8.728, 6.115], [6.523, 9.901, 7.884], [0.505, 9.281, 9.644], [10.042, 5.87, 4.654], [6.034, 3.053, 8.275], [6.219, 5.249, 1.897], [8.662, 1.142, 3.099], [1.887, 0.608, 0.752], [4.686, 6.247, 6.043], [7.923, 7.921, 9.106], [2.854, 1.866, 4.947], [5.716, 8.869, 5.65], [9.399, 9.753, 7.187], [2.229, 6.877, 4.733], [0.762, 4.067, 8.414], [1.092, 6.086, 10.015], [4.332, 5.055, 8.436], [2.052, 8.097, 1.08], [3.549, 3.159, 2.504], [4.462, 0.616, 6.567], [5.081, 3.024, 5.589], [0.506, 1.324, 8.294], [6.202, 9.446, 0.17], [3.471, 2.735, 7.612], [7.567, 3.648, 6.294], [8.948, 4.64, 2.521], [7.304, 5.812, 4.096], [1.977, 3.376, 0.561], [6.136, 0.337, 2.571], [4.149, 5.928, 3.404], [4.382, 3.172, 10.211], [6.855, 1.106, 5.645], [0.119, 0.547, 4.881], [7.56, 5.273, 8.535], [9.607, 7.121, 2.326], [5.314, 7.86, 2.008], [7.772, 8.746, 2.172], [2.245, 4.238, 4.45], [4.759, 7.62, 7.934]], "Si": [[5.938, 10.292, 6.429], [2.597, 5.668, 3.753], [2.036, 6.446, 0.987], [7.329, 4.602, 2.946], [3.465, 3.892, 1.017], [0.867, 5.724, 8.444], [3.871, 6.27, 7.499], [3.907, 2.074, 6.18], [4.92, 6.259, 2.012], [10.014, 9.51, 5.691], [9.208, 8.59, 2.858], [1.24, 2.06, 1.12], [10.097, 5.73, 2.97], [7.2, 1.659, 2.515], [10.231, 0.846, 3.291], [8.222, 6.695, 8.06], [6.646, 2.716, 5.283], [7.447, 3.764, 7.936], [8.287, 1.854, 10.141], [5.66, 7.494, 6.528], [9.941, 10.255, 8.648], [7.255, 9.419, 9.251], [4.522, 3.478, 8.63], [1.132, 9.443, 0.866], [10.275, 2.759, 8.834], [2.432, 2.804, 3.691], [6.285, 9.194, 1.773]], "Ti": [[8.369, 6.755, 5.159], [1.043, 6.95, 6.06]]}}, "run_times": ["a learned potential's quench at 7 K/ps in LAMMPS, 4 melts to a run, 4 runs (397 to 402 atoms): 3,921 to 4,341 s each on 4 vCPUs (AMD EPYC).", "a learned potential's quench of 6 small cells in LAMMPS (81 atoms): 338 s on 4 vCPUs (AMD EPYC).", "r²SCAN relaxation, 6 runs (81 atoms): 39 to 131 s each on 16 vCPUs (Intel Xeon).", "r²SCAN single point, 6 runs (81 atoms): 5 to 15 s each on 16 vCPUs (AMD EPYC, Intel Xeon).", "HSE06 single point, 6 runs (81 atoms): 22 to 41 s each on 16 vCPUs (Intel Xeon)."]}